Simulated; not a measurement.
{"formula": "Hf4AuZn", "space_group": "P4/mmm", "property": "plasma frequency and Fermi velocity", "method": {"name": "r²SCAN", "program": "The DFT code and BoltzTraP2 26.3.1", "known_error": "In our tests on 28 metals, its plasma frequencies missed the measured ones by 13% in the median and were mostly too high, most of all in the magnets Fe and FeSn, at 1.7 and 2.6 times the measured."}, "notes": ["BoltzTraP2 interpolated the bands from 164 irreducible k-points. The sums over the Fermi surface are at 300 K, without spin–orbit coupling. The plasma frequency is Drude's, unscreened. All electrons are taken to have one mean free path λ, which isn't calculated. Correlations that make electrons heavier are left out."], "structure": {"cell": {"a": 3.235, "c": 11.401}, "sites": [["Hf", "2g", 0, 0, 0.3453], ["Hf", "2h", 0.5, 0.5, 0.1655], ["Au", "1a", 0, 0, 0], ["Zn", "1d", 0.5, 0.5, 0.5]], "relaxed_in": "r²SCAN", "starting_structure": "a guess, made by putting other elements into a structure that a learned potential had relaxed, and scaling its cell"}, "values": {"plasma_frequency_eV": 3.34, "rms_fermi_velocity_1e5_m_per_s": 3.84, "resistivity_times_mean_free_path_1e-16_ohm_m2": 18.7, "lowest_plasma_frequency_eV": 2.64, "highest_plasma_frequency_eV": 3.64, "resistivity_times_mean_free_path_along_best_axis_1e-16_ohm_m2": 16.2, "resistivity_times_mean_free_path_along_worst_axis_1e-16_ohm_m2": 26.9}, "ground_state": {"method": "r²SCAN", "program": "dft", "energy_above_hull_meV_per_atom": 0, "magnetic_order": "none"}, "notes_on_the_results": {"notes": ["The plasma frequency is 3.64 eV in the ab plane and 2.64 along c, with a root mean square of 3.34. On their own k-mesh, these sums have 0.58 states per eV and atom at the Fermi level.", "The resistivity times λ is 16.2 × 10⁻¹⁶ Ω m² in the ab plane and 26.9 along c, with a harmonic mean of 18.7."]}, "run_times": {"this_property": ["r²SCAN single point with band energies, 2 runs (6 atoms, 392 k-points): 18 s (bands at 164 k-points) and 19 s (bands at 72 k-points) on 4 vCPUs (AMD EPYC).", "r²SCAN single point with band energies (6 atoms, 392 k-points, bands at 320 k-points): 13 s on 16 vCPUs (AMD EPYC).", "BoltzTraP2, band interpolation and Boltzmann transport, 2 runs (6 atoms, 4 bands): 5 s (72 irreducible k-points) and 5 s (164 irreducible k-points) on 4 vCPUs (AMD EPYC).", "Together these used 6.6 vCPU-minutes."]}}